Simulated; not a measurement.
{"property": "local vibrational modes of a defect", "host": "zinc-blende AlAs", "formula": "AlAs", "defect": "a vacancy of Al paired with an interstitial H", "symbol": "v_Al–H_i", "charge": "-2", "space_group_of_the_host": "F-43m", "series": ["Local modes of an interstitial H paired with another defect, in zinc-blende AlAs", "Local modes of v_Al–H_i in zinc-blende AlAs, by charge", "Local modes of v_Al–H_i(-2) across hosts"], "method": "Every value is calculated by DFT, and not measured, in the plane-wave PAW program VASP 6.6.1, and is in the meta-GGA r²SCAN unless it's under another method's name. The cell has 64 sites, on the lattice of r²SCAN in our DFT code, with a shifted 2×2×2 k-mesh, a cutoff of 500 eV and the PAW files Al, As_GW and H_GW. Its charge has a uniform background, and its forces no correction for that. Each run began with a rough one in PBEsol, from neutral atoms, whose mismatch in charge can set off a BRMIX warning there. The form and spin that it starts from were the lowest at this charge in HSE06, in a search of many sites, shapes and spins in our DFT code, on an earlier build, in which this charge is stable for some Fermi levels. That leaves out states whose carrier spreads into the host's bands. Such a search misses a lower form in about 4% of cases. r²SCAN relaxed that start, and moved the light atom (H#1) by ±0.02 Å along three axes. The other force constants began as the perfect supercell's in r²SCAN, with guessed springs for new bonds. Those that a local mode needs were then calculated, by further moves along it, until at least 95% of it lay along calculated moves. That analysis is by our own code. To compare methods, r²SCAN, the screened hybrid HSE06 and the GGAs PBEsol and RPBE were each set to relax the defect in a cell of 64 sites with one k-point, and to move it there along the highest of those modes, up to three (only the highest of a degenerate set), allowing for a small change in their shape. All keep that one lattice. Each method's own would change its values. A stretch's anharmonic levels solve Schrödinger's equation on r²SCAN's curve along that mode alone. That leaves out its coupling to bends, rotation and the neighbours' own motion, which matters most for H between two atoms or in a strong hydrogen bond. There is no dispersion term, spin–orbit coupling, temperature or zero-point expansion of the lattice.", "lab_check": "For modes of H, r²SCAN passed a check against 43 measured lines, mostly stretches, in Si, Ge, III–V and II–VI compounds and oxides. Taking the anharmonic fundamental where one is given, it was 3.3% off on average and 12% at worst, and its changes between defects in one host were 15% off, with the right sign in all 61 that were over 3%. Ten of those stretches have only a harmonic value, which was 5% too high on average. With the same anharmonic shifts, HSE06 was about 4% off (mostly too high), PBEsol 6% (mostly too low) and RPBE 3%. Over both H and heavier atoms, 45 isotope shifts were 4.6% off. Most of the measured lines were read in abstracts, reviews and tables, and no mode in a gap of the host's bands was among them.", "known_error": "No larger cell was tried in this host. In silicon, a cell of this size with this k-mesh mostly gave wavenumbers up to 3% lower than one of 216 sites, and another structure for H beside Pt or Ag. Harder PAW files at 950 eV changed 115 defects' modes by 0.5% on average and 7% at most. Moving every atom changed three defects' by at most 0.2%. A mode near a band's edge can count as local in one cell and not in another, and one can be missed if it's weakly localised, above all in a gap, or if it lies mostly on a displaced neighbour. Under 1,000 cm⁻¹ HSE06's values, which come from its forces, are now and then rough. ", "definitions": "A local mode here lies outside the perfect crystal's phonon bands (over 1% above their top, or in a gap and 2.5% clear of them), and has at least 30% of its kinetic energy on the light atoms and their neighbours. The defect's other atoms may have modes of their own, which are given apart, and only where they were calculated and lie over 2% above the bands. The point group is that of the atoms within about 3 Å of the defect, to 0.05 Å. Modes that it makes degenerate are given as one, at their mean, since the cell's shape and its k-points can split them, and can lower the point group too. Wavenumbers are harmonic unless they're called anharmonic, and are for each element's commonest isotope. Whether a mode shows in infrared absorption or Raman scattering isn't calculated. A light atom's force constants and own wavenumbers are with every other atom held, along its three principal axes, and aren't lines of a spectrum. Its quartiles are those of the wavenumbers among which its kinetic energy along that axis is shared once all atoms move. Inside the host's bands these are rough, since they rest mostly on the perfect crystal's force constants, and are no sharp lines. A small v is a vacancy.", "structure_in_r²SCAN": {"shape": "One H lies between the sites, with 1 As at 1.51 Å. A 4-fold site of Al is empty, 1.14 Å from the H.", "point_group": "C3v", "atoms_Å": {"H#1": "0.000 0.000 0.000", "As#2": "-0.872 -0.872 0.872"}, "largest_force_left_eV/Å": 0.006}, "electrons_in_r²SCAN": {"net_spin_μB": 0, "least_gap_within_one_spin_at_the_k_point_eV": 1.82, "energies_of_other_net_spins_above_it_unrelaxed_with_64_sites_and_one_k_point_eV": {"2 μB": 1.86}}, "top_of_the_host's_phonon_bands_in_r²SCAN": "404 cm⁻¹, from the force constants of a perfect cell of 216 sites. Those lack the long-range field of the longest longitudinal optical waves, which may lie higher, or in a gap. Without that field a gap among the optical bands can also close, and a mode in it then isn't listed.", "local_modes": [{"r²SCAN_wavenumber_cm⁻¹": 2171, "degeneracy": 1, "lies": "438% above the host's phonon bands", "motion": "It mainly stretches As#2–H#1.", "shares_of_its_kinetic_energy": {"H#1": 0.99}, "moves_for_a_longest_of_1": {"H#1": "0.58 0.58 -0.58"}, "changes_of_bonds_with_those_moves": {"H#1–As#2": 1.01}, "direction_of_H#1's_move": "0° from a ⟨111⟩ direction", "isotopes_in_r²SCAN": [{"change": "D in place of H at H#1", "wavenumber_cm⁻¹": 1545, "shift_cm⁻¹": -625.6, "ratio_of_H's_to_D's": 1.405}], "anharmonic_in_r²SCAN": {"fundamental_cm⁻¹": 2055, "change_from_the_harmonic_%": -5.3, "first_overtone_cm⁻¹": 3989, "fundamental_with_D_cm⁻¹": 1487, "ratio_of_H's_to_D's": 1.382, "change_in_As#2–H#1_in_Å_and_energy_in_eV": ["-0.318 1.551", "-0.159 0.289", "0.000 0.000", "0.159 0.165", "0.318 0.502", "0.477 0.860", "0.636 1.160"]}, "by_method_with_64_sites_and_one_k_point_cm⁻¹": {"r²SCAN": 2175, "HSE06": 2181, "PBEsol": 1996, "RPBE": 2080}, "methods'_range_as_%_of_their_mean": 8.8}, {"r²SCAN_wavenumber_cm⁻¹": 532, "degeneracy": 2, "split_in_this_cell_into_cm⁻¹": [533, 532], "lies": "32% above the host's phonon bands", "motion": "H#1 moves across its bond to As#2: a bend, or wag.", "shares_of_its_kinetic_energy": {"H#1": 0.9}, "isotopes_in_r²SCAN": [{"change": "D in place of H at H#1", "no_value": "It then mixes with other modes, or no longer counts as local."}], "by_method_with_64_sites_and_one_k_point_cm⁻¹": {"r²SCAN": 533, "HSE06": 535, "PBEsol": 489, "RPBE": 502}, "methods'_range_as_%_of_their_mean": 8.9}], "light_atoms_in_r²SCAN": [{"atom": "H#1", "neighbours_Å": {"As#2": 1.51}, "principal_axes": [{"axis": "-0.58 -0.58 0.58", "force_constant_eV/Å²": 17.2, "own_wavenumber_cm⁻¹": 2157, "quartiles_cm⁻¹": [2170, 2170, 2170]}, {"axis": "-0.74 0.66 -0.08", "force_constant_eV/Å²": 0.99, "own_wavenumber_cm⁻¹": 516, "quartiles_cm⁻¹": [530, 530, 530]}, {"axis": "0.34 0.47 0.81", "force_constant_eV/Å²": 0.98, "own_wavenumber_cm⁻¹": 515, "quartiles_cm⁻¹": [530, 530, 530]}], "harmonic_zero_point_energy_saved_by_D_meV": 57}], "bonds_by_method_with_64_sites_and_one_k_point_Å": {"H#1–As#2": {"r²SCAN": 1.51, "HSE06": 1.511, "PBEsol": 1.539, "RPBE": 1.527}}, "host_crystal": {"primitive_cell_Å": ["2.8394 -2.8394 0.0000", "-2.8394 0.0000 -2.8393", "2.8394 2.8394 0.0000"], "supercell_matrices": {"64 sites": [[-2, -4, -2], [-2, 0, 2], [-2, 0, -2]]}}, "run_times": ["r²SCAN relaxation, force constants and local modes, in VASP, in the small cell, on a 2×2×2 k-mesh (64 atoms): 1,587 s on 32 vCPUs (Intel Xeon).", "r²SCAN relaxation and displacements, in VASP, in the small cell (64 atoms): 593 s on 16 vCPUs (AMD EPYC).", "HSE06 relaxation and displacements, in VASP, in the small cell (64 atoms): 294 s on 32 vCPUs (Intel Xeon).", "PBEsol relaxation and displacements, in VASP, in the small cell (64 atoms): 98 s on 16 vCPUs (Intel Xeon).", "RPBE relaxation and displacements, in VASP, in the small cell (64 atoms): 158 s on 16 vCPUs (AMD EPYC).", "r²SCAN single point at another spin, in VASP, in the small cell (64 atoms): 114 s on 16 vCPUs (AMD EPYC)."]}